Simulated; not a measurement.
{"formula": "Ca5GaBr5", "space_group": "C2/m", "property": "band gap", "method": {"name": "HSE06, without phonons or spin–orbit coupling, but for the values that name the coupling", "program": "dft", "known_error": "In our tests on 150 semiconductors to which it gave 1 to 4 eV, HSE06 missed the measured gap by 0.3 eV on average, and was up to about 1 eV too narrow in ionic ones."}, "notes": ["Coordinates of k are in the reciprocal axes of the conventional cell."], "values": {"band_gap_eV": 1.1, "gap_type": "indirect", "valence_top_at": "zone-boundary point k = (1, 0, −0.5)", "conduction_bottom_at": "zone-boundary point k = (1, 0, 0)", "least_direct_gap_eV": 1.15, "least_direct_gap_at": "zone-boundary point k = (1, 0, 0)", "band_gap_with_spin_orbit_eV": 1.09}, "structure": {"cell": {"a": 14.124, "b": 5.885, "c": 8.587, "beta": 108.2}, "sites": [["Ca", "2a", 0, 0, 0], ["Ca", "4i", 0.3521, 0, 0.6902], ["Ca", "4i", 0.354, 0, 0.1614], ["Ga", "2b", 0, 0.5, 0], ["Br", "2d", 0, 0.5, 0.5], ["Br", "4i", 0.1795, 0, 0.8354], ["Br", "4i", 0.1992, 0, 0.3479]], "relaxed_in": "r²SCAN+rVV10", "starting_structure": "a guess, made by putting other elements into another crystal's structure, and relaxing or resizing it with learned potentials"}, "ground_state": {"method": "r²SCAN+rVV10", "program": "dft", "energy_above_hull_meV_per_atom": 14, "band_gap_eV": 0.72, "magnetic_order": "none"}, "notes_on_the_results": {"notes": ["The gap with spin–orbit coupling is HSE06's, less the 0.01 eV that the coupling takes from the gap in r²SCAN on this structure."]}, "run_times": {"this_property": ["HSE06 single point with band energies (11 atoms, 50 k-points, bands at 6 k-points): 18 s on 16 vCPUs (AMD EPYC).", "r²SCAN single point, 2 runs (11 atoms): 20 s (30 k-points) and 23 s (135 k-points) on 4 vCPUs (Intel Xeon).", "r²SCAN single point with band energies, 2 runs (11 atoms, 72 k-points): 5 s (bands at 149 k-points) and 9 s (bands at 44 k-points) on 16 vCPUs.", "r²SCAN single point with band energies (11 atoms, 72 k-points, bands at 33 k-points): 49 s on 4 vCPUs (Intel Xeon).", "r²SCAN+SOC single point with band energies (11 atoms, 50 k-points, with a search for the band edges over many further k-points): 19 s on 16 vCPUs (Intel Xeon).", "Together these used 20 vCPU-minutes.", "Of these, the runs added for a study of the band edges with spin–orbit coupling (methods run: r²SCAN, r²SCAN+SOC) used 15 vCPU-minutes.", "A calculation may also rest on runs that weren't added for it."]}}